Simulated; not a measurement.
{"material": "amorphous Si₅₅Y₂₃Sr₂₂ oxynitride with 35% N", "family": "silicate, aluminate and oxynitride glasses", "design": {"Al": 0, "Mg": 0, "Sr": 22, "La": 0, "Y": 23, "Sc": 0, "Ta": 0, "Ti": 0, "nitrogen": 35}, "nominal_atomic_percent": {"Si": 22.75, "Y": 9.52, "Sr": 9.1, "O": 38.11, "N": 20.52}, "method": "One small cell of this glass, which a learned potential quenched from the melt. r²SCAN in the DFT code relaxed the atoms without spin, in a cell whose volume the potential had set, and HSE06 was run on the result. A gap lies between a cell's highest filled and lowest empty levels at Γ, so tail and defect states count. The formation energy is from the elements' crystals and O₂ and N₂ molecules, with no correction. The quench is many orders of magnitude faster than any real melt's, and the glass has no hydrogen or pores, so a deposited film may be denser or lighter. This composition may crystallise, unmix or lose nitrogen when it is really melted.", "check_against_measurements": "None of these values has been checked against measurements.", "atoms_in_the_cell": {"N": 16, "O": 31, "Si": 18, "Sr": 7, "Y": 8}, "shows_crystalline_order": false, "formation_energy_ev_per_atom": -2.573, "r2scan_gap_ev": 3.437, "hse06_gap_ev": 4.27, "relaxation": {"converged": true, "steps": 7, "energy_change_ev": -0.145, "largest_force_left_ev_per_angstrom": 0.047}, "structure_from_the_learned_potential": {"cubic_cell_side_angstrom": 10.376, "positions_angstrom": {"N": [[2.662, 6.085, 1.388], [0.271, 7.122, 2.715], [6.798, 4.144, 8.513], [3.616, 1.043, 4.202], [2.106, 5.18, 3.953], [9.724, 1.244, 0.809], [4.512, 5.087, 6.666], [3.361, 8.695, 9.592], [3.165, 5.929, 9.085], [1.378, 3.942, 10.154], [5.894, 1.471, 7.794], [0.461, 10.047, 2.933], [0.323, 6.479, 10.225], [5.446, 7.518, 8.114], [6.396, 1.027, 4.759], [5.31, 2.907, 2.935]], "O": [[0.406, 8.649, 5.206], [6.919, 9.343, 9.37], [2.795, 2.743, 2.066], [8.512, 3.685, 1.196], [5.791, 5.85, 3.768], [5.173, 9.244, 3.312], [9.61, 8.88, 0.81], [7.252, 5.643, 6.24], [2.907, 0.561, 8.521], [0.665, 3.345, 5.391], [0.781, 9.312, 8.281], [2.393, 3.61, 7.767], [1.802, 5.709, 6.581], [1.564, 10.176, 0.373], [4.081, 0.676, 1.433], [10.015, 4.46, 8.032], [6.318, 3.347, 5.995], [8.427, 6.564, 1.358], [4.82, 2.877, 9.925], [7.966, 3.35, 3.992], [9.897, 5.555, 5.156], [7.685, 7.875, 4.031], [7.485, 1.374, 2.284], [8.311, 1.619, 6.5], [7.65, 8.616, 6.907], [5.073, 7.324, 0.508], [0.472, 1.983, 8.274], [2.427, 7.979, 3.409], [7.348, 1.929, 10.022], [8.164, 6.965, 8.873], [4.821, 9.514, 5.912]], "Si": [[4.293, 7.288, 9.387], [6.168, 2.63, 9.046], [1.896, 6.419, 2.824], [9.935, 7.255, 1.133], [4.924, 0.002, 4.5], [6.137, 4.699, 7.039], [2.045, 9.661, 9.19], [0.121, 10.238, 1.309], [6.665, 1.747, 6.33], [1.826, 5.634, 10.342], [3.071, 5.126, 7.543], [0.819, 8.568, 3.656], [0.883, 3.497, 8.575], [8.294, 2.078, 0.999], [3.972, 1.779, 2.697], [7.076, 8.031, 8.371], [6.786, 2.276, 3.51], [1.066, 4.947, 5.253]], "Sr": [[0.492, 3.11, 2.507], [8.995, 0.402, 8.695], [4.969, 4.892, 1.043], [7.033, 8.744, 1.51], [1.88, 1.254, 6.258], [8.672, 9.921, 4.836], [10.193, 7.292, 7.258]], "Y": [[3.596, 8.885, 1.637], [6.044, 7.519, 5.464], [4.919, 9.86, 8.119], [2.856, 2.059, 10.298], [8.847, 3.777, 6.175], [8.719, 5.112, 9.812], [4.392, 4.435, 4.429], [8.129, 5.867, 3.558]]}}, "structure_relaxed_by_dft": {"cubic_cell_side_angstrom": 10.376, "positions_angstrom": {"N": [[2.651, 6.124, 1.391], [0.257, 7.113, 2.725], [6.812, 4.143, 8.512], [3.634, 1.094, 4.182], [2.102, 5.16, 3.945], [9.755, 1.246, 0.804], [4.507, 5.079, 6.654], [3.351, 8.672, 9.578], [3.154, 5.925, 9.087], [1.389, 3.946, 10.18], [5.941, 1.456, 7.794], [0.439, 10.03, 2.959], [0.307, 6.461, 10.253], [5.437, 7.528, 8.085], [6.416, 1.022, 4.757], [5.354, 2.892, 2.897]], "O": [[0.373, 8.594, 5.221], [6.922, 9.324, 9.371], [2.866, 2.779, 2.02], [8.586, 3.679, 1.185], [5.712, 5.823, 3.753], [5.167, 9.274, 3.303], [9.586, 8.871, 0.836], [7.218, 5.651, 6.226], [2.885, 0.545, 8.532], [0.696, 3.353, 5.437], [0.749, 9.316, 8.313], [2.391, 3.61, 7.789], [1.807, 5.703, 6.575], [1.567, 10.133, 0.402], [4.089, 0.662, 1.412], [10.019, 4.466, 8.048], [6.319, 3.348, 5.992], [8.397, 6.574, 1.365], [4.843, 2.871, 9.918], [7.97, 3.377, 3.99], [9.901, 5.559, 5.149], [7.615, 7.872, 4.055], [7.543, 1.376, 2.301], [8.337, 1.635, 6.491], [7.586, 8.652, 6.892], [5.082, 7.292, 0.479], [0.498, 1.985, 8.329], [2.416, 7.974, 3.432], [7.378, 1.936, 10.028], [8.175, 6.979, 8.83], [4.789, 9.533, 5.895]], "Si": [[4.294, 7.276, 9.361], [6.196, 2.617, 9.042], [1.893, 6.425, 2.841], [9.916, 7.253, 1.147], [4.922, 0.029, 4.497], [6.136, 4.693, 7.04], [2.028, 9.639, 9.207], [0.11, 10.22, 1.33], [6.687, 1.746, 6.32], [1.823, 5.648, 10.349], [3.073, 5.123, 7.549], [0.805, 8.561, 3.676], [0.879, 3.511, 8.602], [8.323, 2.08, 1.005], [4.008, 1.783, 2.66], [7.066, 8.035, 8.349], [6.817, 2.279, 3.504], [1.064, 4.95, 5.254]], "Sr": [[0.558, 3.245, 2.345], [9.003, 0.396, 8.705], [4.906, 4.867, 1.107], [7.013, 8.751, 1.468], [1.92, 1.325, 6.298], [8.651, 9.883, 4.868], [10.224, 7.268, 7.298]], "Y": [[3.578, 8.856, 1.618], [5.958, 7.502, 5.47], [4.909, 9.875, 8.115], [2.886, 2.049, 10.253], [8.854, 3.785, 6.158], [8.7, 5.131, 9.804], [4.374, 4.352, 4.443], [8.098, 5.893, 3.579]]}}, "run_times": ["a learned potential's quench at 7 K/ps in LAMMPS, 4 melts to a run, 4 runs (399 to 401 atoms): 4,186 to 4,285 s each on 4 vCPUs (AMD EPYC).", "a learned potential's quench of 6 small cells in LAMMPS (80 atoms): 208 s on 4 vCPUs (AMD EPYC).", "r²SCAN relaxation, 6 runs (77 to 82 atoms): 27 to 45 s each on 16 vCPUs (AMD EPYC, Intel Xeon).", "r²SCAN single point, 6 runs (77 to 82 atoms): 6 to 14 s each on 16 vCPUs (AMD EPYC, Intel Xeon).", "HSE06 single point, 6 runs (77 to 82 atoms): 18 to 24 s each on 16 vCPUs (AMD EPYC, Intel Xeon)."]}